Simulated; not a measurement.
{"property": "binding of a point defect to a dislocation", "host": "Ag", "host_structure": "fcc", "dislocation": "1/2⟨110⟩ edge dislocation", "burgers_vector": "1/2⟨110⟩, 2.87 Å long", "line": "⟨112⟩", "glide_plane": "{111}", "defect": "interstitial C", "series": ["Interstitials at the 1/2⟨110⟩ edge dislocation in Ag, by defect", "Interstitial C at the dislocations of Ag, by dislocation", "Interstitial C at the 1/2⟨110⟩ edge dislocation in fcc elements, by host"], "definition": "The defect's energy in the perfect crystal less that at its best place found at the core, each over the same cell without it, so that a positive value means attraction. The defect is defined by the atoms added and removed, and may take any shape.", "cell": "A periodic cell of 744 atoms, 9.9 Å long along the line, has two straight dislocations of opposite sign. Each lies 25 Å from the nearest other, and the cell was strained to cancel its mean normal stresses across the line, which leaves shear stresses of up to 0.5 GPa. Like dislocations repeat every 45 Å on a glide plane, which makes a split or spread core narrower than a lone one. One dislocation takes the defect.", "method": "Plane-wave PAW DFT in our DFT code, at 0 K, with no vibrations or spin–orbit coupling. Every run has a cutoff of 330 eV (the middle of its fade, and below the program's default for many elements), with our DFT code's larger frozen core for Ag, and Gaussian smearing of 0.25 eV. PBEsol relaxed the structures, at its own lattice. The values in r²SCAN and RPBE are single points on those, scaled to each one's own volume. Each supercell's energy follows our DFT code's search for lower electronic states, magnetic ones included. The reference is a perfect supercell of 288 atoms with the same length along the line. Forces are under 0.02 eV/Å, with the atoms over 11 Å across the line from the defect held, on a 1×1×2 k-mesh that is shifted by a quarter step. Half-shifted meshes of 2×2×6 and 3×3×6 in the two cells, run from the same moments with no new search, change PBEsol's binding by -0.01 eV, which is added to each method's value. They also decide between places within 0.08 eV.", "search": "At the core the learned potential PET-MAD made 72 relaxations, from unlike hollows and other places and from random leaps. DFT relaxed 4 structures: the lowest of those. The perfect crystal was searched likewise, with 1 in DFT.", "known_errors": "This kind of calculation narrowly missed its check against measurements. r²SCAN gave 9 of 13 bindings within a factor of 1.5 (median error 18%), while H in Al, N in Fe, O in Ta and Ag in Al were 36 to 70% too weak. Differences between like cases had 13 of 16 signs right, but a median error of 53%, where 50% was allowed. That covers only the hosts Al, Fe, Ni, Cu, Ag, Ta and W. In a test with embedded-atom potentials, this cell bound a vacancy 16% more strongly in Al and 26% more strongly in Cu than a cell over twice as wide. In 5 DFT repeats, a line at least half as long again changed the binding by 0.015 eV (3%) on average. In 11 random cases, a search twice as wide and from another seed changed none by over 0.03 eV (3%). On nine bindings in Al, Cu, Mo and W, eight of them in smaller cells, r²SCAN in VASP differed by 0.012 eV (2%) on average, and by at most 0.035 eV (9%). On 27 in Al, Nb and Ta it differed by 0.029 eV (4%) on average, and most for Fe, whose moments differed too: by 0.12 eV (14%) in Ta, and by 0.23 eV in Nb, where our DFT code found no binding. In 58 tests of r²SCAN, PBEsol and RPBE on small cells, these settings gave forces within 0.5% of those at 600 eV with the default cores.", "binding_energy_eV": {"PBEsol": 0.29, "r²SCAN": 0.29, "RPBE": 0.2}, "agreement": "All find attraction. They span 0.09 eV, or 35% of their mean size.", "by_place": {"about": "PBEsol's binding at each unlike place that it relaxed, on the relaxations' mesh, plus the finer meshes' change of the best place's binding. So the other rows can be 0.1 eV off.", "columns": ["x from the core's middle (Å)", "y", "the clean site's volume (% over the crystal's)", "nearest atoms", "binding (eV)"], "rows": [[4.6, 2.6, 4.3, "6 Ag at 2.12–2.20 Å", 0.29], [0.0, 0.4, 1.2, "6 Ag at 2.13–2.18 Å", 0.26], [-3.0, 4.9, 2.9, "6 Ag at 2.13–2.18 Å", 0.19], [-9.3, 0.6, 1.3, "6 Ag at 2.10–2.25 Å", 0.08]]}, "structures_in_PBEsol": {"about": "Of the main states. Atoms are given in Å from the guest, with z along the line, and at the core y normal to {111}. The crystal's nearest neighbours are 2.87 Å apart. An interstitial's clean site is the six nearest atoms of the clean cell. A Löwdin charge depends on its basis, and suits only a comparison of the two places.", "clean_core": {"atoms_unlike_the_crystal's_by_common_neighbour_analysis_in_4.96_ang_of_line": {"hcp": 12, "other": 9}}, "at_the_core": {"ang_from_the_core's_middle": 5.3, "side": "away from the extra half-plane (stretched)", "clean_site's_Voronoi_volume_percent_over_the_crystal's": 4.3, "nearest_atoms": "6 Ag at 2.12–2.20 Å", "host_atoms_that_moved_over_0.3_bonds": 0, "Lowdin_charge_e": -1.22, "moment_added_to_the_cell_muB": 0.0, "atoms": ["C 0.00 0.00 0.00", "Ag 0.10 -1.21 -1.74", "Ag -0.01 1.25 1.72", "Ag -1.57 1.19 -0.92", "Ag 1.64 -1.13 0.87", "Ag -1.60 -1.13 0.98", "Ag 1.56 1.23 -0.95", "Ag -0.04 3.48 -0.16", "Ag 0.01 -1.10 3.41", "Ag 0.01 1.17 -3.41", "Ag -3.08 -1.12 -1.55", "Ag 3.04 1.27 1.55", "Ag 0.92 -3.54 -0.37", "Ag -3.08 1.20 1.64", "Ag 3.17 -1.04 -1.72", "Ag -1.80 -3.48 -0.53", "Ag -0.43 -3.50 2.03"]}, "in_the_perfect_crystal": {"nearest_atoms": "6 Ag at 2.14 Å", "host_atoms_that_moved_over_0.3_bonds": 0, "Lowdin_charge_e": -1.22, "moment_added_to_the_cell_muB": 0.0, "atoms": ["C 0.00 0.00 0.00", "Ag 0.00 1.24 1.74", "Ag 0.00 -1.24 -1.74", "Ag -1.51 -1.24 0.87", "Ag 1.51 1.24 -0.87", "Ag -1.52 1.23 -0.87", "Ag 1.52 -1.23 0.87", "Ag 0.00 1.17 -3.32", "Ag 0.00 -1.17 3.32", "Ag -2.89 -1.18 -1.66", "Ag 2.89 1.18 1.66", "Ag 0.00 3.54 -0.01", "Ag 0.00 -3.54 0.01", "Ag -2.89 1.18 1.67", "Ag 2.89 -1.18 -1.67"]}}, "run_times": ["PBEsol relaxation of the host alone in the dipole's cell, with a search for lower electronic states, in our DFT code (744 atoms): 207 s on one H200.", "a search of a defect's sites and shapes, with the learned potential PET-MAD, 2 runs (288 to 744 atoms): 394 to 395 s each on 16 vCPUs (AMD EPYC, Intel Xeon).", "PBEsol relaxation of the defect in the dipole's cell, with a search for lower electronic states, in our DFT code, 4 runs (745 atoms): 235 to 241 s each on one H100.", "PBEsol single point of the host alone in the dipole's cell, on a finer mesh, in our DFT code (744 atoms): 96 s on one H200.", "PBEsol single point of the defect in the dipole's cell, on a finer mesh, in our DFT code, 2 runs (745 atoms): 241 to 243 s each on one H100.", "r²SCAN single point of the defect in the dipole's cell, with a search for lower electronic states, in our DFT code (745 atoms): 334 s on one H100.", "r²SCAN single point of the host alone in the dipole's cell, with a search for lower electronic states, in our DFT code (744 atoms): 300 s on one H100.", "RPBE single point of the defect in the dipole's cell, with a search for lower electronic states, in our DFT code (745 atoms): 216 s on one H100.", "RPBE single point of the host alone in the dipole's cell, with a search for lower electronic states, in our DFT code (744 atoms): 197 s on one H200.", "PBEsol relaxation of the host alone in the perfect supercell, with a search for lower electronic states, in our DFT code (288 atoms): 394 s on 32 vCPUs (AMD EPYC).", "PBEsol relaxation of the defect in the perfect supercell, with a search for lower electronic states, in our DFT code (289 atoms): 31 s on one H100.", "PBEsol single point of the host alone in the perfect supercell, on a finer mesh, in our DFT code (288 atoms): 27 s on one H200.", "PBEsol single point of the defect in the perfect supercell, on a finer mesh, in our DFT code (289 atoms): 32 s on one H100.", "r²SCAN single point of the defect in the perfect supercell, with a search for lower electronic states, in our DFT code (289 atoms): 45 s on one H100.", "r²SCAN single point of the host alone in the perfect supercell, with a search for lower electronic states, in our DFT code (288 atoms): 821 s on 32 vCPUs (AMD EPYC).", "RPBE single point of the defect in the perfect supercell, with a search for lower electronic states, in our DFT code (289 atoms): 29 s on one H100.", "RPBE single point of the host alone in the perfect supercell, with a search for lower electronic states, in our DFT code (288 atoms): 510 s on 32 vCPUs (AMD EPYC)."]}